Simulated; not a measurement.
{"formula": "Ba5P5Br3", "space_group": "C2/m", "property": "Bader charges", "method": {"name": "r²SCAN+rVV10, with Bader's analysis of the density", "program": "our DFT code", "known_error": "In our tests on over 100 crystals, our DFT code's and VASP's mean charges of an element differed by 0.01 e in the median, and by about 0.3 e at most, in perchlorates, where our DFT code's match a calculation with all the electrons."}, "notes": ["Sites are numbered by element in the order of the structure's list, and are given only where an element's atoms differ by 0.05 e or more.", "A Bader charge is not an oxidation state: in a salt it's usually smaller, and in an alloy it also counts how the atoms share the space.", "Our own script averages the atoms' charges, and gives any maximum of the density on a bond between two like atoms of a non-metal or metalloid to those atoms.", "Electrons between the atoms, as in an electride, count as an atom's unless the density has a maximum there."], "values": {"mean_charges_e": {"Ba": 1.41, "P": -0.92, "Br": -0.82}, "charges_of_unlike_sites_e": {"Ba1": 1.4, "Ba2": 1.38, "Ba3": 1.43, "Ba4": 1.43, "Ba5": 1.41, "P1": -1.11, "P2": -0.65, "P3": -1.05, "P4": -1.07, "P5": -0.72}, "mean_basin_volumes_Å3": {"Ba": 28.2, "P": 30.6, "Br": 42.7}}, "structure": {"cell": {"a": 41.592, "b": 4.472, "c": 9.114, "beta": 90.14}, "sites": [["Ba", "4i", 0.0447, 0, 0.3434], ["Ba", "4i", 0.0573, 0, 0.8082], ["Ba", "4i", 0.2586, 0, 0.2363], ["Ba", "4i", 0.3439, 0, 0.9414], ["Ba", "4i", 0.3597, 0, 0.4229], ["P", "4i", 0.1293, 0, 0.8291], ["P", "4i", 0.1802, 0, 0.7825], ["P", "4i", 0.2095, 0, 0.9765], ["P", "4i", 0.4352, 0, 0.4356], ["P", "4i", 0.4863, 0, 0.3919], ["Br", "4i", 0.1269, 0, 0.3052], ["Br", "4i", 0.2892, 0, 0.6014], ["Br", "4i", 0.446, 0, 0.9255]], "relaxed_in": "r²SCAN+rVV10", "starting_structure": "a guess, made by putting other elements into another crystal's structure, and relaxing or resizing it with learned potentials"}, "ground_state": {"method": "r²SCAN+rVV10", "program": "our DFT code", "energy_above_hull_meV_per_atom": 5, "magnetic_order": "none"}, "run_times": {"this_property": ["Our DFT code, r²SCAN+rVV10 single point with Bader charges (26 atoms, 144 k-points): 66 s on 16 vCPUs (Intel Xeon)."]}}